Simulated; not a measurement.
{"formula": "Ca3Ni6IrB2", "space_group": "R-3m", "property": "plasma frequency and Fermi velocity", "method": {"name": "r²SCAN", "program": "The DFT code and BoltzTraP2 26.3.1", "known_error": "In our tests on 28 metals, its plasma frequencies missed the measured ones by 13% in the median and were mostly too high, most of all in the magnets Fe and FeSn, at 1.7 and 2.6 times the measured."}, "notes": ["BoltzTraP2 interpolated the bands from 132 irreducible k-points. The sums over the Fermi surface are at 300 K, without spin–orbit coupling. The plasma frequency is Drude's, unscreened. All electrons are taken to have one mean free path λ, which isn't calculated. Correlations that make electrons heavier are left out."], "values": {"plasma_frequency_eV": 2.83, "rms_fermi_velocity_1e5_m_per_s": 2.7, "resistivity_times_mean_free_path_1e-16_ohm_m2": 18.2, "lowest_plasma_frequency_eV": 2.59, "highest_plasma_frequency_eV": 3.25, "resistivity_times_mean_free_path_along_best_axis_1e-16_ohm_m2": 14.6, "resistivity_times_mean_free_path_along_worst_axis_1e-16_ohm_m2": 20.8}, "structure": {"cell": {"a": 5.105, "c": 21.521}, "sites": [["Ca", "3a", 0, 0, 0], ["Ca", "6c", 0, 0, 0.1459], ["Ni", "18h", 0.1613, 0.8387, 0.3965], ["Ir", "3b", 0, 0, 0.5], ["B", "6c", 0, 0, 0.33]], "relaxed_in": "r²SCAN", "starting_structure": "a guess, made by putting other elements into another crystal's structure, and relaxing or resizing it with learned potentials"}, "ground_state": {"method": "r²SCAN", "program": "dft", "energy_above_hull_meV_per_atom": 0, "magnetic_order": "none"}, "notes_on_the_results": {"notes": ["The plasma frequency is 2.59 eV in the ab plane and 3.25 along c, with a root mean square of 2.83. On their own k-mesh, these sums have 0.57 states per eV and atom at the Fermi level.", "The resistivity times λ is 20.8 × 10⁻¹⁶ Ω m² in the ab plane and 14.6 along c, with a harmonic mean of 18.2."]}, "run_times": {"this_property": ["r²SCAN single point with band energies (12 atoms, 320 k-points, bands at 58 k-points): 26 s on 4 vCPUs (AMD EPYC).", "r²SCAN single point with band energies, 2 runs (12 atoms, 320 k-points): 12 s (bands at 132 k-points) and 23 s (bands at 320 k-points) on 16 vCPUs (AMD EPYC).", "BoltzTraP2, band interpolation and Boltzmann transport, 2 runs (12 atoms, 7 bands): 4 s (58 irreducible k-points) and 4 s (132 irreducible k-points) on 4 vCPUs (Intel Xeon).", "Together these used 12 vCPU-minutes."]}}